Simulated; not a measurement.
{"property": "structure and energy of a dislocation's core", "host": "AlN", "host_structure": "wurtzite", "dislocation": "basal 30° Shockley partial", "burgers_vector": "1/3⟨1-100⟩, 1.79 Å long", "line": "⟨11-20⟩", "glide_plane": "(0001)", "form": "Al core: glide set, with its core atoms paired along the line; N core: glide set, unreconstructed", "series": "The basal 30° Shockley partial by host and by form, and the dislocations of AlN.", "cell": "A periodic cell of 288 atoms, 6.2 Å long along the line, has two straight dislocations of opposite sign, joined by a ribbon of I2 stacking fault. Each lies 14 Å from the nearest other, and the cell was strained to cancel its mean stress, except along the line. The two cores are chemically unlike, and can carry opposite charges, which shifts each one's electrostatic potential.", "method": "Plane-wave PAW DFT, at 0 K, with no vibrations or spin–orbit coupling. Every run has a cutoff of 330 eV (the middle of its fade, and below the program's default for many elements) and Gaussian smearing of 0.01 eV. r²SCAN relaxed the structures, at its own lattice. The values in HSE06 and a dielectric-dependent r²SCAN hybrid (23.6% exact exchange, which is 1/ε∞ in r²SCAN) are single points on those. Each supercell's energy follows the DFT code's search for lower electronic states, magnetic ones included. Forces are under 0.005 eV/Å on a 1×1×2 k-mesh that is shifted by a quarter step. The final energies and bands are on Γ-centred meshes, of 1×1×6 in r²SCAN, and 1×1×4 in HSE06 and the dielectric-dependent r²SCAN hybrid.", "search": "Classical potentials, fitted to other crystals of this sort or to this one, relaxed 718 starts from elasticity, some after heating. DFT relaxed 3 of their low or well-known forms. The learned potential PET-MAD then relaxed 320 random leaps from the lowest, and DFT relaxed 2 of its other forms. Only neutral, stoichiometric cells of this period were tried.", "definition": "Energies are for each Å of one dislocation, as the mean of the two. The excess is over the same atoms in the perfect crystal, and depends on this cell. The core's energy is that less the array's anisotropic elastic energy and the fault's, such that a lone dipole of width d along x has 2 E_core + 2 K ln(d/b) + γd. So it depends on the choice of b as the core's radius. The excess volume is the cell's over the crystal's for the same atoms, at the crystal's length along the line. It includes the change that would cancel the relaxation's leftover stress, by linear elasticity. Forms are compared by the core's energy, with r²SCAN's elastic and fault energies in every method.", "known_errors": "This kind of calculation missed its check against measurements. Only 4 of 11 HSE06 level depths were within a factor of 1.5 (median error 61%), and those of partials in CdTe, ZnSe and GaN, which charge each other in these cells, were 680–850% too deep. r²SCAN matched 9 of 11 imaged forms, no better than guessing, missing AlN's edge and GaN's mixed core. Two spacings in CdTe were 1% and 11% too wide. Energies and bond lengths are unchecked. For the lowest forms of 12 partials and Lomer dislocations, a cell with 1.8 times the atoms changed the core's energy by 0.005 eV/Å (2%) on average, and the array's HSE06 gap by 0.05 eV (5%). Split and metallic cores can change several times as much. In 19 random cases, twice as many leaps from another seed found a lower form twice, by up to 0.015 eV/Å (4%), and once missed the first search's, by 0.07 eV/Å (12%). In 58 tests of r²SCAN, PBEsol and RPBE on small cells, these settings gave forces within 0.5% of those at 600 eV with the default cores.", "doubts": ["Some of these results are doubtful; see the notes after them."], "excess_energy_eV_per_ang": {"r²SCAN": 1.004, "HSE06": 1.028, "dielectric-dependent r²SCAN hybrid": 1.075}, "agreement": "They span 0.071 eV/Å, or 7% of their mean size.", "in_r²SCAN": {"core_energy_eV_per_ang": 0.523, "elastic_energy_eV_per_ang": 0.387, "prefactor_K_eV_per_ang": 0.226, "fault_energy_mJ_per_m2": 208, "excess_volume_ang3_per_ang": 1.6, "crystal": {"lattice_ang": {"a": 3.107, "c": 4.978}, "stiffness_GPa": {"C11": 409, "C12": 138, "C13": 106, "C33": 385, "C44": 124}}}, "forms": {"energy_over_r²SCAN's_lowest_form_eV_per_ang": {"Al core: glide set, with its core atoms paired along the line; N core: glide set, unreconstructed": {"r²SCAN": 0.0, "HSE06": 0.0, "dielectric-dependent r²SCAN hybrid": 0.0}, "shuffle set, without the glide set's core column": {"r²SCAN": 0.734, "HSE06": 0.739, "dielectric-dependent r²SCAN hybrid": 0.759}}, "agreement": "No method puts another form more than 0.005 eV/Å below r²SCAN's lowest."}, "Kohn_Sham_levels": {"about": "In eV above the perfect crystal's valence edge, as the potential at the atoms farthest from the cores places it, and at the mesh's k-points. They include the shifts from the array's strain and its fault. Where has_gap is false, bands overlap or are partly filled. bands has up to four filled and four empty ones that reach into the gap (in a magnetic cell each is one spin's), each as its lowest and highest level, its filling, and at its end nearest mid-gap its shares within 2.3 bonds of the Al core and the N core (where an even spread gives 0.11).", "r²SCAN": {"crystal's_gap": 4.91, "highest_filled_level": 1.65, "lowest_empty_level": 1.64, "has_gap": false, "sum_of_the_moments'_sizes_muB": 1.85}, "HSE06": {"crystal's_gap": 5.59, "highest_filled_level": 2.0, "lowest_empty_level": 2.23, "has_gap": true, "sum_of_the_moments'_sizes_muB": 1.96, "bands": [[0.11, 0.2, 1.0, 0.01, 0.58], [0.67, 1.06, 1.0, 0.0, 0.97], [1.12, 1.89, 1.0, 0.0, 0.96], [1.48, 2.0, 1.0, 0.98, 0.0], [2.23, 3.7, 0.0, 0.0, 0.96], [3.72, 4.44, 0.0, 0.93, 0.0], [4.84, 5.74, 0.0, 0.75, 0.01], [4.89, 5.8, 0.0, 0.74, 0.01]]}, "dielectric-dependent r²SCAN hybrid": {"crystal's_gap": 6.64, "highest_filled_level": 2.01, "lowest_empty_level": 3.33, "has_gap": true, "sum_of_the_moments'_sizes_muB": 1.96}}, "structure_in_r²SCAN": {"about": "z is along the line, and y normal to (0001). The atoms nearest to a core are given as element, x, y and z in Å from its middle, and Löwdin charge in e (less the cell's mean). Atoms count as bonded within 1.2 times the crystal's bond, and like ones that share no unlike neighbour within 1.22 times their covalent radii's sum and 1.4 bonds (1.5 if both lack a neighbour). A core is named after the element of most of its oddly bonded atoms.", "cell_ang": [[16.58, -14.99, 0.61], [15.82, 14.99, -0.7], [0.0, 0.0, 6.21]], "Al core": {"period_ang": 6.21, "in_6.21_ang_of_line": {"rings_of_3_4_5_or_7_atoms": {"5": 3}, "atoms_without_their_four_usual_neighbours": {"Al bonded to 1 Al and 3 N": 2}}, "shortest_and_longest_bonds_ang": {"Al–N": [1.83, 1.97], "Al–Al": [2.69, 2.69]}, "least_and_greatest_bond_angle_deg": [88, 126], "least_and_greatest_Voronoi_volume_percent_over_the_crystal's": [-3.6, 16.3], "electron's_potential_energy_around_it_over_the_far_atoms'_eV": -0.29, "atoms": ["Al -0.13 0.15 5.67 0.88", "Al -0.15 0.15 2.98 0.88", "N 1.42 -0.63 2.42 -1.04", "N 1.51 -0.67 5.58 -1.04", "N -1.72 -0.64 6.19 -1.04", "N -1.80 -0.67 3.05 -1.05", "N -0.13 1.98 5.90 -1.06", "N -0.16 1.98 2.75 -1.06", "Al 2.39 -0.02 4.02 1.03", "Al 2.40 -0.01 0.92 1.04", "Al 0.74 2.55 4.31 1.05", "Al 0.76 2.56 1.21 1.06", "Al -2.70 -0.04 1.49 1.06", "Al -2.70 -0.05 4.61 1.06", "Al 1.22 -2.53 2.13 1.05", "Al 1.24 -2.55 5.25 1.05", "Al -1.59 -2.56 0.23 1.07", "Al -1.60 -2.57 3.33 1.06", "N 0.24 -3.08 3.64 -1.04", "N 0.24 -3.10 0.53 -1.05", "N 2.49 1.88 4.17 -1.05", "N 2.50 1.88 1.07 -1.06", "Al -1.93 2.51 6.03 1.07", "Al -1.94 2.52 2.91 1.07", "N -2.77 1.85 4.49 -1.06", "N -2.78 1.86 1.38 -1.07"]}, "N core": {"period_ang": 3.11, "in_6.21_ang_of_line": {"rings_of_3_4_5_or_7_atoms": {}, "atoms_without_their_four_usual_neighbours": {"N bonded to 3 Al": 2}}, "shortest_and_longest_bonds_ang": {"Al–N": [1.81, 1.96]}, "least_and_greatest_bond_angle_deg": [97, 133], "least_and_greatest_Voronoi_volume_percent_over_the_crystal's": [-3.7, 16.8], "electron's_potential_energy_around_it_over_the_far_atoms'_eV": 0.26, "atoms": ["N 0.12 -0.10 3.44 -0.92", "N 0.12 -0.10 0.34 -0.92", "Al -1.49 0.62 0.74 1.06", "Al -1.49 0.62 3.85 1.06", "Al 1.74 0.63 6.20 1.08", "Al 1.74 0.63 3.09 1.08", "Al 0.10 -1.94 3.41 1.08", "Al 0.10 -1.94 0.30 1.08", "N -2.44 0.01 5.36 -1.05", "N -2.44 0.01 2.25 -1.05", "N -0.78 -2.54 4.98 -1.07", "N -0.78 -2.54 1.88 -1.07", "N 2.69 0.06 4.68 -1.07", "N 2.69 0.06 1.57 -1.07", "N -1.26 2.52 4.15 -1.04", "N -1.26 2.52 1.04 -1.04", "N 1.56 2.54 2.87 -1.05", "N 1.56 2.54 5.98 -1.05", "Al -0.28 3.07 2.64 1.06", "Al -0.28 3.08 5.75 1.06", "N 1.90 -2.49 0.15 -1.07", "N 1.90 -2.49 3.26 -1.07", "Al -2.53 -1.88 5.17 1.07", "Al -2.53 -1.88 2.06 1.07", "Al 2.74 -1.84 4.79 1.08", "Al 2.74 -1.84 1.68 1.08"]}}, "notes_on_the_results": {"doubts": ["In r²SCAN this cell has little or no gap, so its energy and structure may depend on the few k-points along the line, and a hybrid's gap or moments there can be false."]}, "run_times": ["r²SCAN relaxations of a clean dipole's atoms and cell, in the DFT code, 4 runs (284 to 288 atoms): 1,423 to 2,214 s each on 8 vCPUs (AMD EPYC).", "r²SCAN single point of a clean dipole, with a search for lower electronic states, in the DFT code (288 atoms): 1,107 s on 8 vCPUs (AMD EPYC).", "HSE06 single point of a clean dipole, with a search for lower electronic states, in the DFT code (288 atoms): 39 s on one H200.", "dielectric-dependent r²SCAN hybrid single point of a clean dipole, with a search for lower electronic states, in the DFT code (288 atoms): 43 s on one H200.", "r²SCAN relaxations of the stacking fault alone, in the DFT code (12 atoms): 24 s on 8 vCPUs (AMD EPYC).", "a search for other forms of the cores, with the learned potential PET-MAD, 2 runs (284 to 288 atoms): 509 to 663 s each on 16 vCPUs (Intel Xeon).", "r²SCAN single point of the perfect supercell, with a search for lower electronic states, in the DFT code (288 atoms): 177 s on 8 vCPUs (AMD EPYC).", "HSE06 single point of the perfect supercell, with a search for lower electronic states, in the DFT code (288 atoms): 19 s on one H200.", "dielectric-dependent r²SCAN hybrid single point of the perfect supercell, with a search for lower electronic states, in the DFT code (288 atoms): 28 s on one H200."]}